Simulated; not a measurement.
{"formula": "K2GePoO6", "space_group": "R3", "property": "Bader charges", "method": {"name": "r²SCAN, with Bader's analysis of the density", "program": "our DFT code", "known_error": "In our tests on over 100 crystals, our DFT code's and VASP's mean charges of an element differed by 0.01 e in the median, and by about 0.3 e at most, in perchlorates, where our DFT code's match a calculation with all the electrons."}, "notes": ["A Bader charge is not an oxidation state: in a salt it's usually smaller, and in an alloy it also counts how the atoms share the space.", "Our own script averages the atoms' charges, and gives any maximum of the density on a bond between two like atoms of a non-metal or metalloid to those atoms.", "The values leave out spin–orbit coupling.", "The remaining notes are on the crystal's structure and ground state.", "Nearly all the compounds of Po from which the hull is built are copies of like elements' compounds, so a missing competing phase is likelier than usual."], "caution": "The crystal's structure or ground state is in some doubt; see the notes after the results.", "values": {"mean_charges_e": {"K": 0.86, "Ge": 2.49, "Po": 2.94, "O": -1.19}, "mean_basin_volumes_Å3": {"K": 18.6, "Ge": 6.5, "Po": 12.5, "O": 15.6}}, "structure": {"cell": {"a": 5.344, "c": 18.341}, "sites": [["K", "3a", 0, 0, 0], ["K", "3a", 0, 0, 0.2837], ["Ge", "3a", 0, 0, 0.4783], ["Po", "3a", 0, 0, 0.806], ["O", "9b", 0.0139, 0.4074, 0.2041], ["O", "9b", 0.0238, 0.6171, 0.0803]], "relaxed_in": "r²SCAN", "starting_structure": "a guess, made by putting other elements into another crystal's structure, with its cell estimated from like compounds, by learned potentials and a fit to DFT's volumes"}, "ground_state": {"method": "r²SCAN", "program": "our DFT code", "energy_above_hull_meV_per_atom": 42, "magnetic_order": "none"}, "notes_on_the_results": {"notes": ["The remaining notes are on the crystal's structure and ground state.", "Spin–orbit coupling narrows the gap in r²SCAN little, if at all. In our tests on such compounds of Pb, Bi or Po, that gap was typically 20 to 30% narrower than HSE06's, which may itself be too wide."]}, "run_times": {"this_property": ["Our DFT code, r²SCAN single point with Bader charges (10 atoms, 245 k-points): 32 s on 4 vCPUs (Intel Xeon)."]}}